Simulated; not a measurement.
{"series": "On fluorinated α-Al₂O₃(0001), with 10.2 F per nm², one Al atom takes one CH₃CN after another", "what_changes": "their number", "about": "These values are gathered from the members' own records, and the series may have further members that aren't given here. A pair of members is compared in the methods that have both. The methods disagree on it if two put it in opposite orders, each by more than any stated margin, and it's otherwise too close to tell if one is within that margin. Signs are counted likewise. A percentage is null where the mean size is within the margin. Agreement between methods doesn't show that they're right.", "quantities": [{"quantity": "the energy to take up the last ligand, in eV", "methods_and_checks": ["A model of a step in thermal atomic layer etching. Materials and reagents are varied systematically, so this pair needn't be a known or workable etch. Each value is the energy of its equation's right side less the left, so a large positive one is a very unfavourable step. What isn't in square brackets is a gas. Each gas is the one written molecule, though some would condense or form dimers, as those of Al and Ga do strongly. Plane-wave PAW DFT, with no zero-point terms. Learned potentials proposed the structures, r²SCAN+rVV10 converged them, and any other method is a single point on those. RPBE has no dispersion term, so can put a state that dispersion binds, as it does a large adsorbed molecule, far too high. This sort of step hasn't been checked against measurements on surfaces. With two or more ligands on the atom, one search alone can miss a far lower form. "], "members": [{"member": "1", "note": "[surface] + CH₃CN → [Al with 1 CH₃CN]. It starts from a rebuilt surface, 0.97 eV below the prepared one in r²SCAN+rVV10, in which the Al atom has moved 5.5 Å and has 3 F and 3 O as neighbours. With 1 CH₃CN, 1 of the surface's own F has gone to a new site, and that state's energy includes this, on which the methods can differ much. Its own record lists a doubt.", "r²SCAN+rVV10": -1.87, "HSE06-D3(BJ)": -1.89, "rev-vdW-DF2": -1.75, "RPBE": -1.26, "ωB97M-V": -1.79}, {"member": "2", "note": "[Al with 1 CH₃CN] + CH₃CN → [Al with 2 CH₃CN]. It starts from a rebuilt surface, 0.97 eV below the prepared one in r²SCAN+rVV10, in which the Al atom has moved 5.5 Å and has 3 F and 3 O as neighbours. With 1 CH₃CN, 1 of the surface's own F has gone to a new site, and that state's energy includes this, on which the methods can differ much. With 2 CH₃CN, 2 of the surface's own F have gone to new sites, and that state's energy includes this, on which the methods can differ much. By a learned potential, the surface with 2 CH₃CN on its Al atom is metastable by about 0.5 eV. Its own record lists a doubt.", "r²SCAN+rVV10": -1.0, "HSE06-D3(BJ)": -0.97, "rev-vdW-DF2": -0.88, "RPBE": -0.19, "ωB97M-V": -0.96}], "agreement": {"margin": 0.03, "all methods but RPBE": {"on_each_member's_sign": {"agree": 2, "disagree": 0}, "on_each_pair's_order": {"agree": 1, "disagree": 0}}, "all methods": {"on_each_member's_sign": {"agree": 2, "disagree": 0}, "on_each_pair's_order": {"agree": 1, "disagree": 0}}, "HSE06-D3(BJ) against r²SCAN+rVV10": {"on_each_member's_sign": {"agree": 2, "disagree": 0}, "on_each_pair's_order": {"agree": 1, "disagree": 0}, "mean_difference": 0.005, "mean_absolute_difference_as_percent_of_the_mean_size": 1.7, "mean_absolute_difference_in_changes_between_members_as_percent_of_their_mean_size": 5.7}, "rev-vdW-DF2 against r²SCAN+rVV10": {"on_each_member's_sign": {"agree": 2, "disagree": 0}, "on_each_pair's_order": {"agree": 1, "disagree": 0}, "mean_difference": 0.12, "mean_absolute_difference_as_percent_of_the_mean_size": 8.4, "mean_absolute_difference_in_changes_between_members_as_percent_of_their_mean_size": 0.0}, "ωB97M-V against r²SCAN+rVV10": {"on_each_member's_sign": {"agree": 2, "disagree": 0}, "on_each_pair's_order": {"agree": 1, "disagree": 0}, "mean_difference": 0.06, "mean_absolute_difference_as_percent_of_the_mean_size": 4.2, "mean_absolute_difference_in_changes_between_members_as_percent_of_their_mean_size": 4.6}, "RPBE against r²SCAN+rVV10": {"on_each_member's_sign": {"agree": 2, "disagree": 0}, "on_each_pair's_order": {"agree": 1, "disagree": 0}, "mean_difference": 0.71, "mean_absolute_difference_as_percent_of_the_mean_size": 49.5, "mean_absolute_difference_in_changes_between_members_as_percent_of_their_mean_size": 23.0}}}, {"quantity": "the energy for the atom to leave with its ligands, in eV", "methods_and_checks": ["A model of a step in thermal atomic layer etching. Materials and reagents are varied systematically, so this pair needn't be a known or workable etch. Each value is the energy of its equation's right side less the left, so a large positive one is a very unfavourable step. What isn't in square brackets is a gas. Each gas is the one written molecule, though some would condense or form dimers, as those of Al and Ga do strongly. Plane-wave PAW DFT, with no zero-point terms. Learned potentials proposed the structures, r²SCAN+rVV10 converged them, and any other method is a single point on those. RPBE has no dispersion term, so can put a state that dispersion binds, as it does a large adsorbed molecule, far too high. This sort of step hasn't been checked against measurements on surfaces. With two or more ligands on the atom, one search alone can miss a far lower form. "], "members": [{"member": "1", "note": "[Al with 1 CH₃CN] → [vacancy] + AlF₃(CH₃CN). It starts from a rebuilt surface, 0.97 eV below the prepared one in r²SCAN+rVV10, in which the Al atom has moved 5.5 Å and has 3 F and 3 O as neighbours. With 1 CH₃CN, 1 of the surface's own F has gone to a new site, and that state's energy includes this, on which the methods can differ much. Its own record lists a doubt.", "r²SCAN+rVV10": 4.83, "HSE06-D3(BJ)": 4.75, "rev-vdW-DF2": 4.29, "RPBE": 2.98, "ωB97M-V": 4.69}, {"member": "2", "note": "[Al with 2 CH₃CN] → [vacancy] + AlF₃(CH₃CN)₂. It starts from a rebuilt surface, 0.97 eV below the prepared one in r²SCAN+rVV10, in which the Al atom has moved 5.5 Å and has 3 F and 3 O as neighbours. With 2 CH₃CN, 2 of the surface's own F have gone to new sites, and that state's energy includes this, on which the methods can differ much. By a learned potential, the surface with 2 CH₃CN on its Al atom is metastable by about 0.5 eV. Its own record lists a doubt.", "r²SCAN+rVV10": 5.36, "HSE06-D3(BJ)": 5.3, "rev-vdW-DF2": 4.79, "RPBE": 2.99, "ωB97M-V": 5.23}], "agreement": {"margin": 0.03, "all methods but RPBE": {"on_each_member's_sign": {"agree": 2, "disagree": 0}, "on_each_pair's_order": {"agree": 1, "disagree": 0}}, "all methods": {"on_each_member's_sign": {"agree": 2, "disagree": 0}, "on_each_pair's_order": {"agree": 0, "disagree": 0, "too_close_to_tell": 1}}, "HSE06-D3(BJ) against r²SCAN+rVV10": {"on_each_member's_sign": {"agree": 2, "disagree": 0}, "on_each_pair's_order": {"agree": 1, "disagree": 0}, "mean_difference": -0.07, "mean_absolute_difference_as_percent_of_the_mean_size": 1.4, "mean_absolute_difference_in_changes_between_members_as_percent_of_their_mean_size": 3.8}, "rev-vdW-DF2 against r²SCAN+rVV10": {"on_each_member's_sign": {"agree": 2, "disagree": 0}, "on_each_pair's_order": {"agree": 1, "disagree": 0}, "mean_difference": -0.555, "mean_absolute_difference_as_percent_of_the_mean_size": 10.9, "mean_absolute_difference_in_changes_between_members_as_percent_of_their_mean_size": 5.7}, "ωB97M-V against r²SCAN+rVV10": {"on_each_member's_sign": {"agree": 2, "disagree": 0}, "on_each_pair's_order": {"agree": 1, "disagree": 0}, "mean_difference": -0.135, "mean_absolute_difference_as_percent_of_the_mean_size": 2.6, "mean_absolute_difference_in_changes_between_members_as_percent_of_their_mean_size": 1.9}, "RPBE against r²SCAN+rVV10": {"on_each_member's_sign": {"agree": 2, "disagree": 0}, "on_each_pair's_order": {"agree": 0, "disagree": 0, "too_close_to_tell": 1}, "mean_difference": -2.11, "mean_absolute_difference_as_percent_of_the_mean_size": 41.4, "mean_absolute_difference_in_changes_between_members_as_percent_of_their_mean_size": 98.1}}}, {"quantity": "the energy of the whole removal from this site, in eV", "methods_and_checks": ["A model of a step in thermal atomic layer etching. Materials and reagents are varied systematically, so this pair needn't be a known or workable etch. Each value is the energy of its equation's right side less the left, so a large positive one is a very unfavourable step. What isn't in square brackets is a gas. Each gas is the one written molecule, though some would condense or form dimers, as those of Al and Ga do strongly. Plane-wave PAW DFT, with no zero-point terms. Learned potentials proposed the structures, r²SCAN+rVV10 converged them, and any other method is a single point on those. RPBE has no dispersion term, so can put a state that dispersion binds, as it does a large adsorbed molecule, far too high. This sort of step hasn't been checked against measurements on surfaces. With two or more ligands on the atom, one search alone can miss a far lower form. "], "members": [{"member": "1", "note": "[surface] + CH₃CN → [vacancy] + AlF₃(CH₃CN). It starts from a rebuilt surface, 0.97 eV below the prepared one in r²SCAN+rVV10, in which the Al atom has moved 5.5 Å and has 3 F and 3 O as neighbours. Its own record lists a doubt.", "r²SCAN+rVV10": 2.96, "HSE06-D3(BJ)": 2.85, "rev-vdW-DF2": 2.54, "RPBE": 1.72, "ωB97M-V": 2.9}, {"member": "2", "note": "[surface] + 2 CH₃CN → [vacancy] + AlF₃(CH₃CN)₂. It starts from a rebuilt surface, 0.97 eV below the prepared one in r²SCAN+rVV10, in which the Al atom has moved 5.5 Å and has 3 F and 3 O as neighbours. Its own record lists a doubt.", "r²SCAN+rVV10": 2.49, "HSE06-D3(BJ)": 2.45, "rev-vdW-DF2": 2.16, "RPBE": 1.54, "ωB97M-V": 2.48}], "agreement": {"margin": 0.03, "all methods but RPBE": {"on_each_member's_sign": {"agree": 2, "disagree": 0}, "on_each_pair's_order": {"agree": 1, "disagree": 0}}, "all methods": {"on_each_member's_sign": {"agree": 2, "disagree": 0}, "on_each_pair's_order": {"agree": 1, "disagree": 0}}, "HSE06-D3(BJ) against r²SCAN+rVV10": {"on_each_member's_sign": {"agree": 2, "disagree": 0}, "on_each_pair's_order": {"agree": 1, "disagree": 0}, "mean_difference": -0.075, "mean_absolute_difference_as_percent_of_the_mean_size": 2.8, "mean_absolute_difference_in_changes_between_members_as_percent_of_their_mean_size": 14.9}, "rev-vdW-DF2 against r²SCAN+rVV10": {"on_each_member's_sign": {"agree": 2, "disagree": 0}, "on_each_pair's_order": {"agree": 1, "disagree": 0}, "mean_difference": -0.375, "mean_absolute_difference_as_percent_of_the_mean_size": 13.8, "mean_absolute_difference_in_changes_between_members_as_percent_of_their_mean_size": 19.1}, "ωB97M-V against r²SCAN+rVV10": {"on_each_member's_sign": {"agree": 2, "disagree": 0}, "on_each_pair's_order": {"agree": 1, "disagree": 0}, "mean_difference": -0.035, "mean_absolute_difference_as_percent_of_the_mean_size": 1.3, "mean_absolute_difference_in_changes_between_members_as_percent_of_their_mean_size": 10.6}, "RPBE against r²SCAN+rVV10": {"on_each_member's_sign": {"agree": 2, "disagree": 0}, "on_each_pair's_order": {"agree": 1, "disagree": 0}, "mean_difference": -1.1, "mean_absolute_difference_as_percent_of_the_mean_size": 40.2, "mean_absolute_difference_in_changes_between_members_as_percent_of_their_mean_size": 61.7}}}]}